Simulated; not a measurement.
{"formula": "Co2Al3Si", "space_group": "Fd-3m", "property": "plasma frequency and Fermi velocity", "method": {"name": "r²SCAN", "program": "The DFT code and BoltzTraP2 26.3.1", "known_error": "In our tests on 28 metals, its plasma frequencies missed the measured ones by 13% in the median and were mostly too high, most of all in the magnets Fe and FeSn, at 1.7 and 2.6 times the measured."}, "notes": ["BoltzTraP2 interpolated the bands from 172 irreducible k-points. The sums over the Fermi surface are at 300 K, without spin–orbit coupling. The plasma frequency is Drude's, unscreened. All electrons are taken to have one mean free path λ, which isn't calculated. Correlations that make electrons heavier are left out."], "structure": {"origin_choice": 2, "cell": {"a": 10.618}, "sites": [["Co", "32e", 0.2161, 0.2161, 0.2161], ["Al", "48f", 0.4249, 0.125, 0.125], ["Si", "16c", 0, 0, 0]], "relaxed_in": "r²SCAN", "starting_structure": "a guess, made by putting other elements into another crystal's structure, and relaxing or resizing it with learned potentials"}, "values": {"plasma_frequency_eV": 2.05, "rms_fermi_velocity_1e5_m_per_s": 2.63, "resistivity_times_mean_free_path_1e-16_ohm_m2": 42.3}, "ground_state": {"method": "r²SCAN", "program": "dft", "energy_above_hull_meV_per_atom": 0, "magnetic_order": "none"}, "run_times": {"this_property": ["r²SCAN single point with band energies, 7 runs (24 atoms, 6×6×6 k-mesh): from 7 s (bands at 16 k-points) to 26 s (bands at 320 k-points) on 16 vCPUs (AMD EPYC), summing to 1.9 min.", "BoltzTraP2, band interpolation and Boltzmann transport, 4 runs (24 atoms): from 3 s (11 bands, 16 irreducible k-points) to 5 s (11 bands, 172 irreducible k-points) on 4 vCPUs (Intel Xeon), summing to 15 s.", "Together these used 32 vCPU-minutes."]}}